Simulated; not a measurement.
{"formula": "Fr2SeBr4Cl2", "space_group": "I4/mmm", "property": "band gap", "method": {"name": "HSE06, without phonons or spin–orbit coupling, but for the values that name the coupling", "program": "dft", "known_error": "In our tests on 150 semiconductors to which it gave 1 to 4 eV, HSE06 missed the measured gap by 0.3 eV on average, and was up to about 1 eV too narrow in ionic ones."}, "notes": ["The change that spin–orbit coupling makes to the gap is from HSE06 made self-consistent with it.", "Coordinates of k are in the reciprocal axes of the conventional cell.", "The remaining notes are on the crystal's structure and ground state.", "Nearly all the compounds of Fr from which the hull is built are copies of like elements' compounds, so a missing competing phase is likelier than usual."], "structure": {"cell": {"a": 7.479, "c": 10.872}, "sites": [["Fr", "4d", 0, 0.5, 0.25], ["Se", "2a", 0, 0, 0], ["Br", "8h", 0.245, 0.245, 0], ["Cl", "4e", 0, 0, 0.2236]], "relaxed_in": "r²SCAN+rVV10", "starting_structure": "a guess, made by putting other elements into another crystal's structure, with its cell estimated from like compounds, by learned potentials and a fit to DFT's volumes"}, "values": {"band_gap_eV": 2.61, "gap_type": "indirect", "valence_top_at": "zone-boundary point k = (0.5, 0.5, 0.5)", "conduction_bottom_at": "zone-boundary point k = (0.5, 0, 0.5)", "least_direct_gap_eV": 2.96, "least_direct_gap_at": "zone-boundary point k = (0.5, 0, 0.5)", "band_gap_with_spin_orbit_eV": 2.56, "least_direct_gap_with_spin_orbit_eV": 2.84}, "ground_state": {"method": "r²SCAN+rVV10", "program": "dft", "energy_above_hull_meV_per_atom": 3, "band_gap_eV": 2.04, "band_gap_with_spin_orbit_eV": 1.99, "magnetic_order": "none"}, "run_times": {"this_property": ["HSE06 single point with band energies, 2 runs (9 atoms): 6 s (16 k-points, bands at 2 k-points) and 8 s (3×3×3 k-mesh, bands at 5 k-points) on 16 vCPUs (AMD EPYC).", "HSE06+SOC single point with band energies (9 atoms, 16 k-points, bands at 2 k-points): 6.6 min on 32 vCPUs (Intel Xeon).", "Together these used 3.6 vCPU-hours."]}}